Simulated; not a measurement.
{"reaction": "MoH3Cl + H2 → MoH4 + HCl", "what": "Hydrogenolysis in the gas: one H of H2 takes the place of Cl on Mo, and that leaves with the other.", "about": "One reaction of two uncharged molecules in the gas. The first is a precursor for atomic layer or chemical vapour deposition, a fragment of one or the product of its earlier exchanges, and the other a co-reactant, etchant, by-product or radical that it may meet. Such reactions run where doses overlap, and are only analogues of those on a surface. The reaction was listed by rule, so the same pair may react faster in another way, and its molecules may never have been made. Each is taken as a monomer, though some, such as BH3 and many of Al's, dimerise. Formulas show which atoms are joined, and no multiple bonds.", "method": {"program": "PySCF 2.15.1, in Gaussian basis sets with density fitting. Elements beyond Kr have scalar-relativistic core potentials, and lighter ones no relativity.", "search": "The learned potential OrbMol-v2 searched each molecule's shapes, conformers and spins. It sought the path from random guesses with the bonds half made, and by drawing the free molecules together, and followed each saddle down on both sides. Isomers of one complex are taken to interconvert freely.", "structures": "The lowest few forms of each molecule and the lowest path's saddles were relaxed in ωB97X-D3(BJ), in def2-TZVP with def2-SVP on C and H. So were that path's intermediates, and the reactants' complex and the deepest one where the potential binds them by over 34 kJ/mol, in one whole spin. That functional also gave the harmonic vibrations (by finite differences), the dipoles, the Mayer bond orders and the Hirshfeld charges, whose free atoms are spherical, spin-restricted Hartree–Fock ones.", "energies": "Single points on those structures in def2-TZVPD, with no counterpoise correction. ωB97M-V is the main method, and each molecule has the spin that is lowest in it. Open shells are unrestricted, and so is a singlet saddle, pair's complex or molecule with a partly filled d shell, where ωB97X-D3(BJ) finds that lower. Those states were tested for stability only in that functional, from which the others start. The d⁰ molecules of Cr, Ru and Os were tested too, unless a doubt says otherwise, but are taken as open shells only where all four functionals prefer that by 8 kJ/mol or more, since exact exchange favours it. Other singlet molecules are restricted and untested. r²SCAN has no exact exchange, and usually puts barriers too low. Spin–orbit coupling is left out, but for the levels of free O, OH and halogen atoms, which are from separate first-order PBE0 runs in our DFT code.", "CCSD(T)": "On restricted Hartree–Fock orbitals with a frozen core, in def2-TZVPP, plus MP2's change on going to def2-QZVPP. It isn't extrapolated to a complete basis. Transition metals' outer s and p shells, and the d shells of Ga to Br and In to I, are correlated in these valence bases with no counterpoise correction, which overbinds their saddles and complexes (by up to 26 kJ/mol, or 39%, in a few tests in MP2).", "thermal_terms": "Ideal gases at 1 bar, of rigid rotors with unscaled harmonic vibrations, each in one conformer. The entropy of modes under about 100 cm⁻¹ is damped by Grimme's formula. All the methods share these terms.", "rates": "Transition-state theory from the free reactants over each saddle, with Eckart's tunnelling. That is in series with their meeting, as hard spheres 5 Å across, and with the products' parting, by detailed balance with such a meeting (or for a single product, with its falling apart at kT/h). They're forward rates, in the limit of high pressure, with any complex in a steady state. An error of 10 kJ/mol changes one eightfold at 300 °C. The shared entropies' error can be tenfold too, and isn't in the spread."}, "known_errors": ["Against measurements on small molecules, ωB97M-V missed three of our five marks. Its reaction enthalpies are off by 7 kJ/mol on average (8%) in 27 cases with no transition metal, which passed, and by 20 (24%) in 14 with one, which missed. Its 16 rates of abstraction are off threefold on average, which passed. Its 12 other rates are off twentyfold, and their changes between like cases by 106%, which missed. The worst are its only two of transition metals: Ti(NMe2)4 with NH3 is ten million times too slow, for no known reason, and Fe(CO)4 with H2, which changes spin, 20,000 times too fast. Its 20 activation energies are off by 7 kJ/mol (42%), which missed. In that order CCSD(T), which lacks that Ti case, is off by 6%, 16%, elevenfold, eightfold and 21%. Four more cases have no calculated rate. Nearly all the rates are of silanes and germanes, and none is of Mo, W, Ru, Rh or Ir, nor of an exchange between centres, a silylation, an addition to an oxo or a transfer of O.", "In 47 random cases with a rate, most of them small, a separate search from other random starts gave one over ten times higher in 1 (2%), by 300,000 times, and over ten times lower in 2.", "DFT refines only the potential's lowest saddle for a stage, unless that fails. "], "molecules": {"MoH3Cl": {"spin": "triplet", "other_spins_over_it_kJ_mol": {"singlet, as one determinant that mixes spins (⟨S²⟩ is 1.00 in ωB97M-V), so the pure spin's gap can be twice this": {"ωB97M-V": 42.6, "PW6B95-D3(BJ)": 40.9, "PBE0-D3(BJ)": 44.8, "r²SCAN-D4": 52.2}}, "reacting_bonds": ["Mo–Cl 2.23 Å, order 1.09"], "charges_e": ["Mo +0.55"], "dipole_D": 1.0, "symmetry_number": 3}, "H2": {"spin": "singlet", "reacting_bonds": ["H–H 0.76 Å, order 1.00"], "dipole_D": 0.0, "symmetry_number": 2}, "MoH4": {"spin": "triplet", "reacting_bonds": ["Mo–H 1.69 Å, order 0.98"], "charges_e": ["Mo +0.55"], "dipole_D": 0.0, "symmetry_number": 12}, "HCl": {"spin": "singlet", "reacting_bonds": ["H–Cl 1.28 Å, order 0.99"], "dipole_D": 1.26, "symmetry_number": 1}}, "reaction_enthalpy_at_298_K_kJ_mol": {"ωB97M-V": 144.7, "PW6B95-D3(BJ)": 150.6, "PBE0-D3(BJ)": 145.1, "r²SCAN-D4": 153.8, "CCSD(T)": 150.1, "range": "9.1 kJ/mol, 6% of their mean size", "signs": "agree"}, "of_which_zero_point_kJ_mol": 3.6, "reaction_entropy_at_298_K_J_mol_K": 7.5, "ωB97M-V_reaction_free_energy_at_1_bar_kJ_mol": {"100 °C": 142.0, "200 °C": 141.6, "300 °C": 141.4, "400 °C": 141.3}, "paths": [{"whole_spin": "triplet", "tries": 216, "path": "The lowest found. A lower one may exist.", "stages": [{"saddle_between": "the reactants' complex and the products' complex, by descents in DFT", "imaginary_mode_cm-1": "203i", "enthalpy_over_the_free_reactants_at_298_K_kJ_mol": {"ωB97M-V": 134.7, "PW6B95-D3(BJ)": 140.9, "PBE0-D3(BJ)": 128.3, "r²SCAN-D4": 140.4, "CCSD(T)": 128.9, "range": "12.6 kJ/mol, 9% of their mean size", "signs": "agree"}, "of_which_zero_point_kJ_mol": 7.1, "entropy_at_298_K_J_mol_K": -85.4, "parting": ["Mo–Cl 2.68 Å, order 0.28", "H–H 2.17 Å, order 0.02"], "forming": ["Mo–H 1.70 Å, order 0.93", "H–Cl 1.29 Å, order 0.92"], "charge_on_the_first_reactants_atoms_e": 0.0, "spin_on_them": 1.98, "structure_Å": "Mo 0.00 0.00 0.00; Cl 1.81 0.77 1.82; H -1.55 -0.45 -0.29; H -0.93 1.38 0.24; H -0.22 -0.64 -1.55; H -0.32 -1.15 1.21; H 1.19 -0.18 2.43"}], "lowest_complexes_found": [{"what": "the reactants' complex", "enthalpy_over_the_free_reactants_at_298_K_kJ_mol": {"ωB97M-V": -42.6, "PW6B95-D3(BJ)": -41.8, "PBE0-D3(BJ)": -51.2, "r²SCAN-D4": -46.6, "range": "9.4 kJ/mol, 21% of their mean size", "signs": "agree"}, "entropy_at_298_K_J_mol_K": -99.8, "parting": ["Mo–Cl 2.25 Å, order 1.02", "H–H 0.81 Å, order 0.67"], "forming": ["Mo–H 1.93 Å, order 0.28", "H–Cl 4.16 Å, order 0.00"], "other_bonds_between_the_two": ["Mo–H 1.93 Å, order 0.28"], "charge_on_the_first_reactants_atoms_e": -0.08, "spin_on_them": 1.93}]}], "rates": {"°C": [100, 200, 300, 400], "log10_rate_constant_cm3_per_molecule_and_s": {"ωB97M-V": [-29.9, -25.7, -22.9, -21.0], "PW6B95-D3(BJ)": [-30.7, -26.3, -23.5, -21.5], "PBE0-D3(BJ)": [-29.4, -25.2, -22.5, -20.6], "r²SCAN-D4": [-30.8, -26.4, -23.5, -21.5], "CCSD(T)": [-30.0, -25.6, -22.8, -20.9], "range": [1.4, 1.2, 1.0, 0.9]}, "ωB97M-V_log10_chance_per_collision": [-21.0, -16.9, -14.2, -12.3], "ωB97M-V_limited_at_300_°C_by": "a saddle", "ωB97M-V_tunnelling_factor_at_the_highest_saddle": [1.0, 1.0, 1.0, 1.0]}, "run_times": ["search over shapes, conformers and spins, with the learned potential OrbMol-v2, 4 runs (2 to 5 atoms): 10 to 19 s each on 4 vCPUs (AMD EPYC, Intel Xeon).", "ωB97X-D3(BJ) relaxations and vibrations, and single points in four functionals, in PySCF, 2 runs (5 atoms): 248 to 514 s each on 16 vCPUs (AMD EPYC).", "ωB97X-D3(BJ) relaxations and vibrations, and single points in four functionals, in PySCF, 2 runs (2 atoms): 8 s each on 4 vCPUs (AMD EPYC).", "search for a reaction's path, with the learned potential OrbMol-v2, 2 runs (7 atoms): 142 to 176 s each on 16 vCPUs (AMD EPYC, Intel Xeon).", "ωB97X-D3(BJ) saddle search and vibrations, and single points in four functionals, in PySCF (7 atoms): 590 s on 4 vCPUs (AMD EPYC).", "ωB97X-D3(BJ) relaxation of a complex, its vibrations, and single points in four functionals, in PySCF (7 atoms): 294 s on 4 vCPUs (AMD EPYC).", "CCSD(T) in a triple-zeta basis, and MP2 in that and a quadruple-zeta one, in PySCF (7 atoms): 482 s on 8 vCPUs (AMD EPYC).", "CCSD(T) in a triple-zeta basis, and MP2 in that and a quadruple-zeta one, in PySCF, 4 runs (2 to 5 atoms): 4 to 360 s each on 4 vCPUs (AMD EPYC)."]}